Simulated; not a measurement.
{"series": "Pairs of F on a site of C with a defect between the sites in 4H-SiC, at the charge 0", "what_changes": "the partner", "about": "These values are gathered from the members' own records, and the series may have further members that aren't given here. A pair of members is compared in the methods that have both. The methods disagree on it if two put it in opposite orders, each by more than any stated margin, and it's otherwise too close to tell if one is within that margin. Signs are counted likewise. A percentage is null where the mean size is within the margin. Agreement between methods doesn't show that they're right.", "quantities": [{"quantity": "the relaxation volume, in Å³", "methods_and_checks": ["Plane-wave PAW DFT, from supercells' stresses, with each method on its own lattice. Against measurements, and as a share of their mean size, HSE06 missed the volumes of 12 dopants in Si, Ge, GaAs and diamond by 20% on average, the pressure shifts of 16 levels in Si, Ge, GaAs and InP by 19%, and the traceless dipoles of 6 defects in Si and diamond by 26%, with every clear sign right. Most of those levels' shifts are largely the band's own. No other host was checked, and so no oxide or nitride."], "members": [{"member": "an interstitial F", "HSE06": 11.8, "DD-r²SCAN": 11.7, "r²SCAN": 12.1}, {"member": "an interstitial O", "HSE06": 10.2, "DD-r²SCAN": 10.6, "r²SCAN": 10.6}], "agreement": {"margin": 0.7, "all methods": {"on_each_member's_sign": {"agree": 2, "disagree": 0}, "on_each_pair's_order": {"agree": 1, "disagree": 0}}, "DD-r²SCAN against HSE06": {"on_each_member's_sign": {"agree": 2, "disagree": 0}, "on_each_pair's_order": {"agree": 1, "disagree": 0}, "mean_difference": 0.15, "mean_absolute_difference_as_percent_of_the_mean_size": 2.3, "mean_absolute_difference_in_changes_between_members_as_percent_of_their_mean_size": 31.3}, "r²SCAN against HSE06": {"on_each_member's_sign": {"agree": 2, "disagree": 0}, "on_each_pair's_order": {"agree": 1, "disagree": 0}, "mean_difference": 0.35, "mean_absolute_difference_as_percent_of_the_mean_size": 3.2, "mean_absolute_difference_in_changes_between_members_as_percent_of_their_mean_size": 6.3}}}]}